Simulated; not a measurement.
{"formula": "CmHSe", "space_group": "P-6m2", "property": "magnetic ground state among collinear orders", "method": {"name": "r²SCAN", "program": "dft", "known_error": "On compounds of Ce, Yb and the actinides in our tests, it told rightly whether a magnet has a net moment or is an antiferromagnet in 29 of 41, and gave moments to 30 of 43 that have no magnetic order."}, "notes": ["The moments are spins alone, and a site's is that within a sphere whose radius is about 0.4 of its atom's shortest bond.", "The values with spin–orbit coupling rest on a further run, with no atom moved and the spins started along c. All the others leave it out.", "Nearly all the compounds of Cm from which the hull is built are copies of like elements' compounds, so a missing competing phase is likelier than usual.", "The gap in r²SCAN is typically 20 to 30% too narrow, by our tests.", "With spin–orbit coupling a gap in r²SCAN is usually too narrow, so it needn't be nearer the real one than the gap without."], "caution": "Some of these results are doubtful; see the notes after them.", "structure": {"cell": {"a": 3.924, "c": 3.998}, "sites": [["Cm", "1a", 0, 0, 0], ["H", "1c", "1/3", "2/3", 0], ["Se", "1f", "2/3", "1/3", 0.5]], "relaxed_in": "r²SCAN", "starting_structure": "a guess, made by putting other elements into another crystal's structure, with its cell estimated from like compounds, by learned potentials and a fit to DFT's volumes"}, "values": {"magnetic_order": "antiferromagnetic", "kind_of_order_is_decided_in_this_method": true, "net_moment_μB_per_formula_unit": 0.0, "site_moments_μB": {"Cm": [6.3, -6.3]}, "with_spin_orbit": {"sizes_of_spin_moments_μB": {"Cm": 6.12}}, "without_it_on_the_same_k_points": {"sizes_of_spin_moments_μB": {"Cm": 6.3}}, "list_of_orders": [{"order": "the ground state's order (spins opposed in 2/3 of the Cm–Cm pairs at 3.92 Å, all at 4.00 Å, 1/3 at 5.60 Å and 1/3 at 6.80 Å)", "energy_meV_per_magnetic_atom": -9.2}, {"order": "spins opposed in 2/3 of the Cm–Cm pairs at 3.92 Å, all at 4.00 Å, 1/3 at 5.60 Å and 2/3 at 6.80 Å", "energy_meV_per_magnetic_atom": -8.8}, {"order": "spins opposed in 2/3 of the Cm–Cm pairs at 3.92 Å, none at 4.00 Å, 2/3 at 5.60 Å and 2/3 at 6.80 Å", "energy_meV_per_magnetic_atom": -6.9}, {"order": "spins opposed in 2/3 of the Cm–Cm pairs at 3.92 Å, none at 4.00 Å, 2/3 at 5.60 Å and 1/3 at 6.80 Å", "energy_meV_per_magnetic_atom": -6.7}, {"order": "parallel spins", "energy_meV_per_magnetic_atom": 0}]}, "ground_state": {"method": "r²SCAN", "program": "dft", "energy_above_hull_meV_per_atom": 0}, "notes_on_the_results": {"notes": ["By their coarse meshes of k-points, the list's energies can be several meV off.", "Spins are opposed in 2/3 of the Cm–Cm pairs at 3.92 Å and in all at 4.00 Å.", "This is the lowest state found from six collinear starts. The list's distances and energies, per Cm, are from rougher runs with fewer k-points, on the structure relaxed from parallel spins. With the full k-points, and relaxed only where that promised a gain, this state lies 9.0 meV per Cm below parallel spins. Relaxing this order promised next to no gain, so its structure is the one to which the parallel start relaxed. The list leaves out further states, from −4.8 up."]}}